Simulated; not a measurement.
{"material": "P6₃/mmc Cr₂AlC(0001) on P2₁/c LaTaO₄(001)", "family": "metals on semiconductors and insulators", "design": {"substrate": "LaTaO4", "film": "Cr2AlC", "fit": 1}, "method": "One abrupt interface between two stoichiometric slabs in vacuum, at 0 K, with the film strained to the substrate. Indices are on the axes of each space group's standard setting. Each crystal was relaxed beforehand in r²SCAN+rVV10 in VASP. The learned potential PET-MAD ranked its faces and endings, and with D3 chose the arrangement, and but for magnetic metals and some other magnets set the film's thinning and inner displacements and each slab's far face, which DFT holds as they are. r²SCAN+rVV10 in our DFT code (PAW, 480 eV, dipole correction) relaxed up to 6 Å on each side of the interface, and the same atoms of each slab alone, for up to three pairs of endings. The values are those of the pair with the highest work of separation less the cost of its two cuts, which is the potential's less what the bare slabs gain in DFT. Band edges are those of the unstrained bulk crystals in HSE06, plus any spin–orbit shift from r²SCAN in VASP, lined up by the atoms' potentials in each slab's middle, and followed to the interface along any field there.", "check_against_measurements": {"summary": "The barriers were compared with published measurements on 249 pairs, whatever face was measured and with a pair's two barriers related by its measured gap, and were 0.45 eV off for electrons and 0.53 for holes (root mean square), with the largest misses on wide gaps. Their differences between two substrates under one metal beat predicting none, though for electrons only narrowly without the gaps of over 5 eV, but those between two metals on one substrate didn't: they were 0.44 eV off against 0.38, though 70% of those measured at 0.2 eV or more had the right sign. The works were compared with those of 62 pairs, mostly from liquid drops on ceramics or glass and then raised by 28% (the median by which the solid metals' calculated surface energies exceed their liquids' measured surface tensions), and were 0.76 J/m² too high on average, most of all on nitrides, SiC and diamond, and their differences were worse than predicting none (1.04 against 0.54 J/m²). The dipole is unchecked. Where two metals' barriers were calculated to differ by 0.65 eV or more, the measured difference was typically a third of that, so a ranking of metals is the calculation's, and may not hold in real contacts. The 25 electron barriers that were calculated at 0.6 eV or less, with 1.5 eV or more for holes, were 0.5 eV too low on average. About a fifth of the library was added after this comparison: most of its magnets, ordered alloys and semimetals, every crystal of over 24 atoms, and those with Pr, Nd or a noble gas. Eleven electron barriers with those metals, seven of them Cr's, were then 0.77 eV off, or 0.43 without Cr on BN, which was 2.2 eV too low. Three more were stopped unfinished.", "properties": {"electron barrier": {"bar": "missed, with an error in a change of substrate of 0.63 eV, against a bar of 0.40 and 1.31 for predicting no change", "least_change_taken_as_resolved": "0.65 eV"}, "hole barrier": {"bar": "missed, with an error in a change of substrate of 0.80 eV, against a bar of 0.40 and 1.71 for predicting no change", "least_change_taken_as_resolved": "0.8 eV"}}, "failed": {"a barrier's change between two metals on one substrate": "an error of 0.44 eV, against a bar of 0.40 and 0.38 for predicting no change", "work of separation": "an error in a change of 1.04 J/m², against a bar of 0.45 and 0.54 for predicting no change"}}, "known_limit": "Against measurements of liquid metals on crystals with a gap, this method's works of separation did worse than predicting no change. They are those of ideal, clean faces, and can be many times the measured ones, above all on diamond, SiC and nitrides.", "warnings": ["Cr₂AlC is taken to have no magnetic order, and so has no spin here, whether or not r²SCAN would give it a moment.", "Nothing tests how far the two crystals would react in time, or whether this interface could be grown. Other faces, endings or oxygen contents can give very different values."], "substrate": {"formula": "LaTaO4", "space_group": "P2_1/c", "lattice_lengths_A": [7.617, 5.561, 7.799], "face": "(001)", "cells_in_the_ending": 1, "outer_planes_before_relaxing": "O, La at 0.3 Å, O₂ at 0.8 Å, TaO at 1.2 Å", "on_the_relaxed_bare_face": "each element's outermost atom lies at a depth of 0.0 Å for O, 0.4 Å for La and 1.3 Å for Ta", "hse06_gap_eV": 5.0, "r2scan_rvv10_gap_without_spin_orbit_coupling_eV": 3.98, "spin_orbit_coupling_included": true, "bare_ionisation_energy_eV": 6.78, "bare_electron_affinity_eV": 1.78}, "film": {"formula": "Cr2AlC", "space_group": "P6_3/mmc", "lattice_lengths_A": [2.824, 2.824, 12.603], "face": "(0001)", "cells_in_the_ending": 1, "outer_planes_before_relaxing": "Cr, C at 1.1 Å, Cr at 2.1 Å", "on_the_relaxed_bare_face": "each element's outermost atom lies at a depth of 0.0 Å for Cr, 1.0 Å for C and 4.1 Å for Al", "note": "The lattice lengths are the unstrained crystal's, and the bare levels the strained film's.", "bare_work_function_eV": 4.71}, "fit": "12 cells of Cr₂AlC(0001) on 2 of LaTaO₄(001), with [11-20] along [010], in 84.7 Å² and 216 atoms; the film is strained by +3.8% and −1.6% in the plane and −0.9% along its normal", "values": {"electron_barrier_eV": 1.26, "hole_barrier_eV": 3.74, "work_of_separation_J_per_m2": 1.72, "shortest_distance_across_A": 1.98, "interface_dipole_eV": 1.68}, "standard_errors": {}, "definitions": {"electron_barrier_eV": "The substrate's conduction edge less the Fermi level.", "hole_barrier_eV": "The Fermi level less the substrate's valence edge.", "work_of_separation_J_per_m2": "The energy to part the interface into two relaxed slabs, with the film still strained.", "shortest_distance_across_A": "The shortest distance between an atom of the substrate and one of the film.", "interface_dipole_eV": "How far joining raises the film's levels against the substrate's, from where a common vacuum level puts them."}, "search": ["the learned potential PET-MAD, with D3's dispersion, relaxed 32 placings of 2 pairs of endings, and has a work of separation of 1.54 J/m² for this one", "LaTaO₄ ends, before relaxing and in one cell of its face, in O, La at 0.3 Å, O₂ at 0.8 Å, TaO at 1.2 Å", "Cr₂AlC ends, before relaxing and in one cell of its face, in Cr, C at 1.1 Å, Cr at 2.1 Å"], "other_endings": ["in the same DFT with Cr₂AlC ending in Al, Cr at 2.1 Å, which ranks 0.94 J/m² behind: electron barrier 1.11 eV, hole barrier 3.89 eV, dipole +1.68 eV and work of separation 0.74 J/m², with a bare work function of 4.56 eV for Cr₂AlC and Al–O nearest across (its joined cell's furthest atom, of O, moved 0.52 Å)"], "bonding": "shortest distance across 1.98 Å (Cr–O, the film's atom first); contacts within 1.17 times their covalent radii and 0.7 Å of both atoms' shortest: Cr–O 13.0 per nm² at 1.98–2.30 Å, Cr–La 2.4 per nm² at 2.31–2.61 Å, Cr–Ta 2.4 per nm² at 2.65–2.81 Å", "structure": {"cell_A": [[5.561, 0.0, 0.0], [0.0, 15.235, 0.0], [0.0, 0.0, 44.8]], "symbols": "O La O O Ta O O Ta O O La O O La O O Ta O O Ta O O La O O La O O Ta O O Ta O O La O O La O O Ta O O Ta O O La O O La O O Ta O O Ta O O La O O La O O Ta O O Ta O O La O O La O O Ta O O Ta O O La O O La O O Ta O O Ta O O La O O La O O Ta O O Ta O O La O O La O O Ta O O Ta O O La O Al Cr C Cr Al Cr C Cr Al Cr C Cr Al Cr C Cr Al Cr C Cr Al Cr C Cr Al Cr C Cr Al Cr C Cr Al Cr C Cr Al Cr C Cr Al Cr C Cr Al Cr C Cr Al Cr C Cr Al Cr C Cr Al Cr C Cr Al Cr C Cr Al Cr C Cr Al Cr C Cr Al Cr C Cr Al Cr C Cr Al Cr C Cr Al Cr C Cr Al Cr C Cr Al Cr C Cr", "substrate_atoms": 120, "positions_from_the_learned_potential_A": [[4.67, 6.21, 7.27], [1.23, 5.05, 7.65], [2.66, 2.76, 7.83], [0.16, 3.07, 8.13], [1.4, 1.6, 8.56], [2.25, 7.52, 8.21], [5.14, 0.77, 9.07], [4.12, 6.75, 8.94], [2.81, 5.23, 9.33], [5.52, 5.52, 9.59], [4.09, 3.27, 9.82], [1.99, 1.87, 10.3], [3.74, 7.11, 11.08], [1.54, 5.93, 11.39], [0.05, 3.44, 11.67], [2.68, 3.9, 11.94], [1.48, 2.32, 12.25], [0.51, 0.64, 12.27], [3.25, 1.58, 12.88], [4.26, 7.52, 12.95], [5.47, 5.93, 13.19], [2.84, 6.33, 13.43], [4.29, 3.96, 13.74], [0.92, 2.68, 14.08], [4.64, 0.3, 14.87], [1.27, 6.64, 15.21], [2.73, 4.27, 15.52], [0.09, 4.67, 15.76], [1.3, 3.08, 16.0], [2.31, 1.4, 16.07], [5.09, 2.35, 16.7], [4.08, 0.68, 16.77], [2.87, 6.71, 17.01], [5.51, 7.1, 17.25], [4.05, 4.73, 17.56], [1.86, 3.46, 17.9], [3.7, 1.07, 18.69], [1.51, 7.41, 19.03], [0.06, 5.04, 19.34], [2.69, 5.44, 19.58], [1.48, 3.85, 19.83], [0.47, 2.18, 19.9], [3.24, 3.15, 20.53], [4.23, 1.46, 20.64], [5.49, 7.51, 20.87], [2.78, 0.28, 21.08], [4.29, 5.52, 21.32], [0.92, 4.28, 21.69], [4.59, 1.75, 22.55], [1.2, 0.74, 22.84], [2.73, 5.88, 23.15], [0.18, 6.26, 23.33], [1.29, 4.6, 23.58], [2.33, 3.0, 23.52], [5.11, 3.88, 24.17], [3.87, 2.36, 24.64], [2.54, 0.81, 24.85], [5.19, 1.02, 25.04], [4.11, 6.23, 24.94], [1.89, 4.77, 25.59], [4.67, 13.83, 7.27], [1.23, 12.66, 7.65], [2.66, 10.38, 7.83], [0.16, 10.69, 8.13], [1.4, 9.22, 8.56], [2.25, 15.13, 8.21], [5.14, 8.39, 9.07], [4.12, 14.37, 8.94], [2.81, 12.84, 9.33], [5.52, 13.13, 9.59], [4.09, 10.88, 9.82], [1.99, 9.49, 10.3], [3.74, 14.73, 11.08], [1.54, 13.55, 11.39], [0.05, 11.06, 11.67], [2.68, 11.52, 11.94], [1.48, 9.94, 12.25], [0.51, 8.26, 12.27], [3.25, 9.2, 12.88], [4.26, 15.14, 12.95], [5.47, 13.55, 13.19], [2.84, 13.95, 13.43], [4.29, 11.58, 13.74], [0.92, 10.3, 14.08], [4.64, 7.92, 14.87], [1.27, 14.26, 15.21], [2.73, 11.89, 15.52], [0.09, 12.28, 15.76], [1.3, 10.7, 16.0], [2.31, 9.02, 16.07], [5.09, 9.97, 16.7], [4.08, 8.29, 16.77], [2.87, 14.32, 17.01], [5.51, 14.72, 17.25], [4.05, 12.35, 17.56], [1.86, 11.07, 17.9], [3.7, 8.69, 18.69], [1.51, 15.03, 19.03], [0.06, 12.66, 19.34], [2.69, 13.06, 19.58], [1.48, 11.47, 19.83], [0.47, 9.79, 19.9], [3.23, 10.74, 20.56], [4.27, 9.07, 20.64], [5.45, 15.1, 20.81], [2.85, 7.88, 21.1], [4.3, 13.14, 21.3], [0.89, 11.78, 21.79], [4.67, 9.47, 22.59], [1.34, 8.29, 22.92], [2.68, 13.44, 23.07], [0.13, 13.84, 23.27], [1.31, 12.23, 23.64], [2.44, 10.7, 23.8], [5.19, 11.62, 24.68], [4.17, 9.87, 24.61], [2.98, 8.35, 24.93], [0.11, 8.67, 24.94], [4.04, 14.15, 24.78], [1.88, 12.9, 25.64], [3.29, 1.92, 37.53], [1.9, 1.07, 35.37], [3.29, 0.21, 34.33], [3.29, 1.89, 33.26], [1.91, 1.06, 31.16], [3.33, 1.9, 29.03], [3.39, 0.23, 27.93], [2.1, 1.05, 26.82], [4.68, 4.46, 37.53], [3.29, 3.6, 35.37], [4.68, 2.75, 34.33], [4.68, 4.43, 33.26], [3.29, 3.53, 31.2], [4.65, 4.35, 29.16], [4.71, 2.8, 27.98], [3.23, 3.68, 26.94], [0.5, 1.92, 37.53], [4.68, 1.07, 35.37], [0.51, 0.21, 34.33], [0.51, 1.89, 33.26], [4.7, 1.03, 31.14], [0.57, 1.89, 29.01], [0.62, 0.2, 27.91], [4.81, 1.18, 26.97], [1.89, 4.46, 37.53], [0.51, 3.6, 35.37], [1.9, 2.75, 34.33], [1.9, 4.43, 33.26], [0.5, 3.53, 31.19], [1.9, 4.36, 29.19], [1.93, 2.72, 27.94], [0.57, 3.78, 27.01], [3.29, 7.0, 37.53], [1.9, 6.14, 35.37], [3.29, 5.29, 34.33], [3.29, 6.97, 33.26], [1.88, 6.13, 31.19], [3.21, 7.06, 29.1], [3.25, 5.29, 28.19], [1.83, 6.0, 27.15], [4.68, 9.54, 37.53], [3.29, 8.68, 35.37], [4.68, 7.83, 34.33], [4.68, 9.51, 33.26], [3.28, 8.67, 31.16], [4.67, 9.55, 29.04], [4.6, 7.89, 28.01], [3.22, 8.72, 26.93], [0.5, 7.0, 37.53], [4.68, 6.14, 35.37], [0.51, 5.29, 34.33], [0.51, 6.97, 33.26], [4.65, 6.13, 31.19], [0.47, 7.07, 29.1], [0.5, 5.27, 28.25], [4.68, 6.1, 27.26], [1.89, 9.54, 37.53], [0.51, 8.68, 35.37], [1.9, 7.83, 34.33], [1.9, 9.51, 33.26], [0.49, 8.68, 31.17], [1.85, 9.48, 28.99], [1.8, 7.82, 27.91], [0.35, 8.7, 26.86], [3.29, 12.07, 37.53], [1.9, 11.22, 35.37], [3.29, 10.37, 34.33], [3.29, 12.05, 33.26], [1.9, 11.16, 31.18], [3.35, 11.95, 29.16], [3.28, 10.38, 27.96], [1.94, 11.41, 27.03], [4.68, 14.61, 37.53], [3.29, 13.76, 35.37], [4.68, 12.91, 34.33], [4.68, 14.59, 33.26], [3.32, 13.76, 31.17], [4.75, 14.65, 29.04], [4.71, 12.91, 28.09], [3.16, 13.59, 27.2], [0.5, 12.07, 37.53], [4.68, 11.22, 35.37], [0.51, 10.37, 34.33], [0.51, 12.05, 33.26], [4.68, 11.15, 31.21], [0.46, 11.94, 29.15], [0.51, 10.36, 27.89], [4.69, 11.29, 26.89], [1.89, 14.61, 37.53], [0.51, 13.76, 35.37], [1.9, 12.91, 34.33], [1.9, 14.59, 33.26], [0.52, 13.75, 31.16], [1.95, 14.71, 29.11], [1.89, 12.88, 28.38], [0.67, 13.62, 27.14]], "relaxed_positions_A": [[4.67, 6.21, 7.27], [1.23, 5.05, 7.65], [2.66, 2.76, 7.83], [0.16, 3.07, 8.13], [1.4, 1.6, 8.56], [2.25, 7.52, 8.21], [5.14, 0.77, 9.07], [4.12, 6.75, 8.94], [2.81, 5.23, 9.33], [5.52, 5.52, 9.59], [4.09, 3.27, 9.82], [1.99, 1.87, 10.3], [3.74, 7.11, 11.08], [1.54, 5.93, 11.39], [0.05, 3.44, 11.67], [2.68, 3.9, 11.94], [1.48, 2.32, 12.25], [0.51, 0.64, 12.27], [3.25, 1.58, 12.88], [4.26, 7.52, 12.95], [5.47, 5.93, 13.19], [2.84, 6.33, 13.43], [4.29, 3.96, 13.74], [0.92, 2.68, 14.08], [4.64, 0.3, 14.87], [1.27, 6.64, 15.21], [2.73, 4.27, 15.52], [0.09, 4.67, 15.76], [1.3, 3.08, 16.0], [2.31, 1.4, 16.07], [5.09, 2.35, 16.7], [4.08, 0.68, 16.77], [2.87, 6.71, 17.01], [5.51, 7.1, 17.25], [4.05, 4.73, 17.56], [1.86, 3.46, 17.9], [3.7, 1.07, 18.69], [1.51, 7.41, 19.03], [0.06, 5.04, 19.34], [2.69, 5.44, 19.58], [1.48, 3.85, 19.83], [0.47, 2.18, 19.9], [3.25, 3.15, 20.52], [4.23, 1.45, 20.65], [5.49, 7.5, 20.86], [2.77, 0.29, 21.09], [4.28, 5.51, 21.34], [0.91, 4.28, 21.69], [4.61, 1.75, 22.52], [1.18, 0.75, 22.86], [2.7, 5.89, 23.17], [0.15, 6.26, 23.34], [1.24, 4.6, 23.59], [2.3, 2.99, 23.52], [5.06, 3.88, 24.14], [3.79, 2.38, 24.7], [2.47, 0.82, 24.9], [5.13, 1.05, 25.04], [4.07, 6.18, 24.97], [1.93, 4.72, 25.57], [4.67, 13.83, 7.27], [1.23, 12.66, 7.65], [2.66, 10.38, 7.83], [0.16, 10.69, 8.13], [1.4, 9.22, 8.56], [2.25, 15.13, 8.21], [5.14, 8.39, 9.07], [4.12, 14.37, 8.94], [2.81, 12.84, 9.33], [5.52, 13.13, 9.59], [4.09, 10.88, 9.82], [1.99, 9.49, 10.3], [3.74, 14.73, 11.08], [1.54, 13.55, 11.39], [0.05, 11.06, 11.67], [2.68, 11.52, 11.94], [1.48, 9.94, 12.25], [0.51, 8.26, 12.27], [3.25, 9.2, 12.88], [4.26, 15.14, 12.95], [5.47, 13.55, 13.19], [2.84, 13.95, 13.43], [4.29, 11.58, 13.74], [0.92, 10.3, 14.08], [4.64, 7.92, 14.87], [1.27, 14.26, 15.21], [2.73, 11.89, 15.52], [0.09, 12.28, 15.76], [1.3, 10.7, 16.0], [2.31, 9.02, 16.07], [5.09, 9.97, 16.7], [4.08, 8.29, 16.77], [2.87, 14.32, 17.01], [5.51, 14.72, 17.25], [4.05, 12.35, 17.56], [1.86, 11.07, 17.9], [3.7, 8.69, 18.69], [1.51, 15.03, 19.03], [0.06, 12.66, 19.34], [2.69, 13.06, 19.58], [1.48, 11.47, 19.83], [0.47, 9.79, 19.9], [3.24, 10.74, 20.55], [4.28, 9.07, 20.62], [5.44, 15.09, 20.79], [2.86, 7.89, 21.1], [4.31, 13.12, 21.31], [0.87, 11.76, 21.77], [4.69, 9.46, 22.6], [1.36, 8.25, 22.94], [2.68, 13.39, 23.05], [0.13, 13.83, 23.29], [1.31, 12.22, 23.65], [2.43, 10.67, 23.78], [5.14, 11.59, 24.71], [4.2, 9.84, 24.56], [3.01, 8.36, 24.94], [0.16, 8.68, 24.95], [4.01, 14.15, 24.77], [1.84, 12.88, 25.6], [3.29, 1.92, 37.54], [1.9, 1.07, 35.38], [3.29, 0.22, 34.34], [3.29, 1.9, 33.27], [1.92, 1.05, 31.19], [3.35, 1.92, 29.07], [3.38, 0.23, 27.99], [2.04, 1.04, 26.93], [4.68, 4.46, 37.54], [3.29, 3.61, 35.38], [4.68, 2.76, 34.34], [4.69, 4.44, 33.27], [3.3, 3.53, 31.22], [4.66, 4.38, 29.16], [4.74, 2.78, 27.98], [3.22, 3.65, 26.96], [0.51, 1.92, 37.54], [4.68, 1.07, 35.38], [0.51, 0.22, 34.34], [0.51, 1.9, 33.27], [4.7, 1.02, 31.18], [0.56, 1.89, 29.06], [0.6, 0.19, 27.98], [4.8, 1.11, 26.99], [1.9, 4.46, 37.54], [0.51, 3.61, 35.38], [1.9, 2.76, 34.34], [1.9, 4.44, 33.27], [0.5, 3.53, 31.22], [1.9, 4.4, 29.23], [1.94, 2.71, 28.02], [0.61, 3.72, 27.07], [3.29, 7.0, 37.54], [1.9, 6.15, 35.38], [3.29, 5.3, 34.34], [3.29, 6.98, 33.27], [1.88, 6.14, 31.21], [3.24, 7.05, 29.13], [3.25, 5.29, 28.2], [1.86, 6.02, 27.15], [4.68, 9.54, 37.54], [3.29, 8.69, 35.38], [4.68, 7.84, 34.34], [4.69, 9.52, 33.27], [3.28, 8.67, 31.18], [4.66, 9.55, 29.06], [4.62, 7.9, 28.03], [3.22, 8.67, 26.95], [0.51, 7.0, 37.54], [4.68, 6.15, 35.38], [0.51, 5.3, 34.34], [0.51, 6.98, 33.27], [4.66, 6.12, 31.2], [0.48, 7.05, 29.12], [0.5, 5.26, 28.21], [4.66, 6.12, 27.2], [1.9, 9.54, 37.54], [0.51, 8.69, 35.38], [1.9, 7.84, 34.34], [1.9, 9.52, 33.27], [0.51, 8.67, 31.18], [1.87, 9.5, 29.02], [1.82, 7.81, 27.95], [0.41, 8.68, 26.92], [3.29, 12.08, 37.54], [1.9, 11.23, 35.38], [3.29, 10.37, 34.34], [3.29, 12.05, 33.27], [1.9, 11.15, 31.2], [3.34, 11.98, 29.17], [3.27, 10.37, 27.97], [1.91, 11.38, 27.06], [4.68, 14.62, 37.54], [3.29, 13.77, 35.38], [4.68, 12.91, 34.34], [4.69, 14.59, 33.27], [3.33, 13.73, 31.2], [4.73, 14.64, 29.09], [4.71, 12.91, 28.08], [3.2, 13.64, 27.2], [0.51, 12.08, 37.54], [4.68, 11.23, 35.38], [0.51, 10.37, 34.34], [0.51, 12.05, 33.27], [4.69, 11.15, 31.23], [0.47, 11.99, 29.17], [0.5, 10.36, 27.93], [4.68, 11.26, 26.93], [1.9, 14.62, 37.54], [0.51, 13.77, 35.38], [1.9, 12.91, 34.34], [1.9, 14.59, 33.27], [0.52, 13.73, 31.2], [1.95, 14.68, 29.15], [1.9, 12.86, 28.31], [0.64, 13.65, 27.14]], "largest_force_eV_per_A": 0.062}, "run_times": ["structure search with the learned potential PET-MAD and D3 (216 atoms): 463 s on 16 vCPUs (AMD EPYC).", "r²SCAN+rVV10 potentials and edges of a bulk crystal in our DFT code (24 atoms): 8 s on 16 vCPUs (AMD EPYC).", "HSE06 band edges of a bulk crystal in our DFT code (24 atoms): 14 s on 60 vCPUs (AMD EPYC).", "r²SCAN+rVV10 relaxation of a slab in our DFT code, 5 runs (96 to 216 atoms): 89 to 1,234 s each on 16 vCPUs (AMD EPYC, Intel Xeon).", "r²SCAN+rVV10 single point of a slab in our DFT code, 5 runs (96 to 216 atoms): 49 to 906 s each on 16 vCPUs (Intel Xeon)."]}